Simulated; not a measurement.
{"formula": "Pm3OSF5", "space_group": "Pm", "property": "effective masses", "method": {"name": "r²SCAN without spin–orbit coupling or phonons, as the bare bands' conductivity masses, averaged over each edge's carriers at 300 K", "program": "Our DFT code and BoltzTraP2 26.3.1"}, "notes": ["A carrier's mass is the harmonic mean over directions.", "The distance to the next band is the least at one k-point, among the states within 0.1 eV of the edge.", "Real 4f levels, which are left out, can lie within the gap, and then take the place of a band edge.", "The remaining notes are on the crystal's structure and ground state.", "Pm is calculated as trivalent, with its 4f electrons held in the core, so their moment and levels are left out. Its PAW file is pslibrary's, regenerated with an added f projector that was set by agreement with VASP.", "The gap in r²SCAN is usually too narrow, but the 4f levels that are left out, above all Pr's and Tb's, can really lie inside a wide gap, and make the real one narrower still."], "caution": "Some of these results are doubtful; see the notes after them.", "structure": {"cell": {"a": 9.591, "b": 3.793, "c": 9.641, "beta": 119.6}, "sites": [["Pm", "1a", 0, 0, 0], ["Pm", "1a", 0.168, 0, 0.6875], ["Pm", "1a", 0.454, 0, 0.1416], ["Pm", "1b", 0.2738, 0.5, 0.3775], ["Pm", "1b", 0.5742, 0.5, 0.8697], ["Pm", "1b", 0.7476, 0.5, 0.5593], ["O", "1a", 0.2526, 0, 0.2211], ["O", "1a", 0.4336, 0, 0.886], ["S", "1a", 0.5408, 0, 0.6057], ["S", "1b", 0.1961, 0.5, 0.9347], ["F", "1a", 0.1448, 0, 0.4347], ["F", "1a", 0.7115, 0, 0.3941], ["F", "1a", 0.7558, 0, 0.999], ["F", "1a", 0.9169, 0, 0.7071], ["F", "1b", 0.0136, 0.5, 0.1535], ["F", "1b", 0.2999, 0.5, 0.6468], ["F", "1b", 0.4926, 0.5, 0.3208], ["F", "1b", 0.5974, 0.5, 0.1246], ["F", "1b", 0.8241, 0.5, 0.8408], ["F", "1b", 0.9917, 0.5, 0.5583]], "relaxed_in": "r²SCAN", "starting_structure": "a guess, made by putting other elements into another crystal's structure, and relaxing or resizing it with learned potentials"}, "values": {"electron_mass_mₑ": 0.69, "electron_masses_by_direction_mₑ": {"along b": 0.38, "along a": 1.1, "normal to the ab plane": 1.2}, "electron_density_of_states_mass_mₑ": 0.77, "effective_density_of_conduction_states_at_300_K_per_cm3": 1.7e+19, "conduction_bottom_at": "Γ", "distance_to_the_next_conduction_band_eV": 0.8, "hole_mass_mₑ": 4.0, "hole_masses_by_direction_mₑ": {"along b": 1.7, "at 10° from c": 8.2, "at 10° from the normal to the bc plane": 24}, "hole_density_of_states_mass_mₑ": 7.4, "effective_density_of_valence_states_at_300_K_per_cm3": 5e+20, "valence_top_at": "Γ", "distance_to_the_next_valence_band_eV": 0.0}, "ground_state": {"method": "r²SCAN", "program": "our DFT code", "energy_above_hull_meV_per_atom": 0, "magnetic_order_without_4f_moments": "none"}, "notes_on_the_results": {"on_the_method": {"known_error": "We have no test on bands as narrow as its holes', whose masses depend strongly on the functional, and whose real carriers often hop as small polarons."}}, "run_times": {"this_property": ["Our DFT code, r²SCAN single point with band energies, 5 runs (20 atoms, 32 k-points): from 17 s (bands at 254 k-points) to 2.0 min (bands at 320 k-points) on 16 vCPUs, summing to 4.2 min.", "BoltzTraP2, band interpolation and Boltzmann transport (20 atoms, 6 bands, 502 irreducible k-points): 5 s on 4 vCPUs (Intel Xeon).", "Together these used 68 vCPU-minutes."]}}